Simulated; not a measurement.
{"property": "nucleation of a metal on a surface: a small cluster, flat against heaped", "metal": "Pd", "atoms": 3, "substrate": "bare Si(100), with buckled dimers (p(2×2))", "series": ["Pd clusters on bare Si(100), with buckled dimers (p(2×2)), by the number of atoms", "Clusters of 3 atoms on bare Si(100), with buckled dimers (p(2×2)), by the metal", "Clusters of 3 Pd atoms, by the substrate"], "slab": "The slab was cut from the bulk crystal, with 7 atomic layers and an H-capped back. The lowest 2 layers and their H are held. Its cell has 72 atoms. The p(2×2) buckling stands in for the real face's closely related c(4×2).", "method": "Plane-wave PAW DFT, with a dipole correction, a 2×2 k-mesh shifted off Γ and 0.03 eV of Gaussian smearing, from which the energies are extrapolated to none. r²SCAN+rVV10 (cutoff 510 eV) chose the structures. PBEsol (510 eV) and rev-vdW-DF2 (510 eV) relaxed those again wherever they give a value, with no wider search. All are on r²SCAN+rVV10's lattice. In the DFT code each final energy had a search for lower electronic states with collinear spins, which doesn't try every magnetic order. There is no spin–orbit, zero-point or thermal term, and no vibrations were calculated. The free atom is in each method's lowest state, which needn't be the real atom's.", "search": "The learned potentials PET-MAD-S v1.6.0 and PET-OMat-S v1.0.0 (with D3) and a third one relaxed 434 random, grown and altered starts, some of them as deep as the lone adatom, and any that split or came within 4.3 Å of its periodic image was dropped. r²SCAN+rVV10 at 450 eV on a 1×1 k-mesh shifted off Γ began to relax 28 of their low structures, and went on with 8, of which 6 had the full settings. A potential also chose some of the relaxations' steps, but every structure here ends on DFT's own forces (at most 0.06 eV/Å, or 0.08 in the other relaxed methods).", "definitions": "A cluster is heaped if an atom sits on top of others, or stands over 1.2 Å above one and clearly further from the slab, so an upright one counts. Any other is called flat, and can be tilted, puckered or even three-dimensional. Either may be a saddle. One under which a bond of the slab has parted counts apart, as reacted. Reactions, alloying and defects weren't searched for. But for their difference, the energies are of the lower of flat and heaped, and a positive binding is a gain.", "known_errors": "This method missed our own marks against measurements. In r²SCAN+rVV10, dimers' binding on metals had a median error of 47% (0.09 eV; always guessing the measured median gives 34%), too strong in 6 of 14, with the right sign in 10 of 11 changes over 0.1 eV. Lone atoms' binding, nearly all on metals, had a median error of 26% (0.53 eV; always guessing the measured median gives 15%), too strong in 21 of 26, with the right sign in 48 of 62 changes over 0.1 eV. Whether the flat cluster of six is the lower gave the observed wetting in 50 of 59 pairs, and wrongly said 'wets' in 9 and 'does not wet' in 0, while guessing that metals alone are wetted gets 50. No nitride, silica or passivated face was among these. A search of twice the effort from another seed, on 25 random pairs of this sort, ended over 0.1 eV lower for 8 of 129 structures and as much higher for 1 (by at most 1.2 eV, or 11% of that one's binding against free atoms). It found 6 forms that the first hadn't, and missed 3. With a denser mesh (and a metal one layer thicker) or a wider sheet, the binding per atom of 12 clusters of four against free atoms moved by at most 0.09 eV (2%). Heaped less flat moved by at most 0.11 eV (10% of its mean size), but for one case whose new search missed the lowest heap, by 2.0 eV.", "doubts": ["Bulk Pd is magnetic in r²SCAN+rVV10, which the real metal isn't.", "Some of these results are doubtful; see the notes after them."], "note": "Its flat form's atoms differ in height by 1.0 Å, so that form isn't a level layer. Its heaped form reaches 1.3 Å deeper than the flat one, into the surface or a hollow of it, and so isn't a mound on top.", "energies_eV": {"heaped less flat, for the whole cluster (positive if flat is lower)": {"r²SCAN+rVV10": 0.75, "PBEsol": 0.31, "rev-vdW-DF2": 0.69}, "binding per atom, against lone adatoms": {"r²SCAN+rVV10": 0.1, "PBEsol": -0.09, "rev-vdW-DF2": 0.13}, "binding of the last atom, against a lone adatom": {"r²SCAN+rVV10": 0.29, "PBEsol": -0.2, "rev-vdW-DF2": 0.33}, "energy per atom over the bulk metal": {"r²SCAN+rVV10": 0.0, "PBEsol": -0.08, "rev-vdW-DF2": 0.0}, "binding per atom, against free atoms": {"r²SCAN+rVV10": 4.44, "PBEsol": 4.52, "rev-vdW-DF2": 4.02}}, "agreement_on_the_sign": {"heaped less flat, for the whole cluster (positive if flat is lower)": "all 3 methods agree", "binding per atom, against lone adatoms": "the methods disagree"}, "reacted_over_the_lowest_intact_in_r²SCAN+rVV10_eV": -0.7, "structures_in_r²SCAN+rVV10": {"surface_cell_ang": [[10.87, 0.0], [0.0, 10.87]], "flat": {"shape": "planar", "raised_atoms": 0, "distances_between_neighbours_ang": [2.71, 2.9, 3.07], "each_atom's_nearest_in_the_slab_ang": ["Si 2.49, Si 2.54, Si 2.58, Si 2.70, Si 2.71", "Si 2.34, Si 2.38, Si 2.42", "Si 2.37, Si 2.37, Si 2.38"], "heights_over_the_clean_slab's_highest_atom_but_H_ang": [-0.44, 0.56, 0.51], "largest_move_of_a_slab_atom_but_H_ang": 0.62, "bader_charge_e": -1.33, "atoms'_Hirshfeld_moments_muB": [0.0, 0.0, 0.0], "moment_of_the_cell_muB": 0.0, "highest_filled_and_lowest_empty_level_on_the_mesh_from_the_vacuum_eV": [-4.92, -4.68], "binding_within_the_cluster_lifted_off_and_frozen_eV": 3.23, "binding_of_that_frozen_cluster_to_the_slab_eV": 10.08, "distance_to_its_periodic_image_ang": 8.2, "atoms_from_its_middle_ang": ["Pd 1.20 1.14 -0.65", "Pd -1.60 0.35 0.35", "Pd 0.40 -1.48 0.30"], "nearest_slab_atoms_ang": ["Si -1.82 0.78 -1.94", "Si 2.53 -1.03 -0.60", "Si 0.90 -2.13 -1.92", "Si -0.91 2.45 -0.52", "Si -0.06 -3.74 -0.32", "Si -3.77 0.05 -0.68", "Si 0.88 3.49 -1.65", "Si 2.26 2.06 -2.96", "Si 3.71 0.76 -1.60"]}, "heaped": {"shape": "planar", "raised_atoms": 1, "distances_between_neighbours_ang": [2.67, 2.87, 3.05], "each_atom's_nearest_in_the_slab_ang": ["Si 2.40, Si 2.44", "Si 2.36, Si 2.40, Si 2.46, Si 2.55, Si 2.58, Si 2.59", "Si 2.46, Si 2.48, Si 2.54, Si 2.55, Si 2.56"], "heights_over_the_clean_slab's_highest_atom_but_H_ang": [0.9, -1.73, -0.4], "largest_move_of_a_slab_atom_but_H_ang": 1.0, "atoms'_Hirshfeld_moments_muB": [0.0, 0.0, 0.0], "moment_of_the_cell_muB": 0.0, "highest_filled_and_lowest_empty_level_on_the_mesh_from_the_vacuum_eV": [-4.89, -4.42], "binding_within_the_cluster_lifted_off_and_frozen_eV": 3.34, "binding_of_that_frozen_cluster_to_the_slab_eV": 9.22, "distance_to_its_periodic_image_ang": 8.9, "atoms_from_its_middle_ang": ["Pd -0.66 -0.47 1.31", "Pd -0.49 -0.86 -1.32", "Pd 1.15 1.33 0.01"], "nearest_slab_atoms_ang": ["Si -2.30 -2.07 -2.25", "Si 0.65 0.91 -2.45", "Si -2.32 0.95 0.32", "Si 0.84 -2.19 0.46", "Si -0.79 -0.60 -3.74", "Si 2.04 -0.69 -1.07", "Si -0.87 2.20 -1.14", "Si 3.53 0.53 0.40", "Si 0.30 3.72 0.36", "Si -0.71 -3.42 -0.98", "Si -3.64 -0.53 -1.01"]}, "reacted": {"shape": "planar", "distances_between_neighbours_ang": [2.81, 2.83], "each_atom's_nearest_in_the_slab_ang": ["Si 2.40, Si 2.40, Si 2.55, Si 2.70, Si 2.73", "Si 2.39, Si 2.49, Si 2.54, Si 2.55, Si 2.62", "Si 2.31, Si 2.38, Si 2.39, Si 2.44"], "heights_over_the_clean_slab's_highest_atom_but_H_ang": [0.8, -0.31, -0.06], "slab_bonds_parted": {"Si–Si": 2}, "largest_move_of_a_slab_atom_but_H_ang": 2.97, "bader_charge_e": -1.6, "atoms'_Hirshfeld_moments_muB": [0.0, 0.0, 0.0], "moment_of_the_cell_muB": 0.0, "highest_filled_and_lowest_empty_level_on_the_mesh_from_the_vacuum_eV": [-4.77, -4.37], "distance_to_its_periodic_image_ang": 7.6, "atoms_from_its_middle_ang": ["Pd -2.15 0.80 0.65", "Pd 1.61 -1.70 -0.45", "Pd 0.53 0.90 -0.20"], "nearest_slab_atoms_ang": ["Si -1.02 2.58 -0.50", "Si 2.15 1.93 -1.60", "Si 2.42 -3.62 -1.62", "Si -0.36 -0.70 -1.74", "Si -3.89 -0.01 -0.78", "Si -0.45 -1.10 0.80", "Si 4.00 -2.49 -0.11", "Si 0.97 -2.21 -2.94", "Si -3.01 1.95 -1.63", "Si -2.27 -1.64 -0.56"]}}, "lone_adatom": {"binding_against_the_free_atom_eV": {"r²SCAN+rVV10": 4.34, "PBEsol": 4.61, "rev-vdW-DF2": 3.89}, "in_r²SCAN+rVV10": {"each_atom's_nearest_in_the_slab_ang": ["Si 2.36, Si 2.49, Si 2.49, Si 2.53, Si 2.53"], "heights_over_the_clean_slab's_highest_atom_but_H_ang": [-1.3], "largest_move_of_a_slab_atom_but_H_ang": 0.11, "bader_charge_e": -0.44, "atoms'_Hirshfeld_moments_muB": [0.0], "moment_of_the_cell_muB": 0.0, "highest_filled_and_lowest_empty_level_on_the_mesh_from_the_vacuum_eV": [-5.33, -4.85]}}, "free_atom's_unpaired_electrons": {"r²SCAN+rVV10": 0.0, "PBEsol": 0.0, "rev-vdW-DF2": 0.0, "HSE06+D3(BJ)": 0.0}, "bulk_metal_cohesive_energy_eV": {"r²SCAN+rVV10": 4.44, "PBEsol": 4.44, "rev-vdW-DF2": 4.02}, "clean_slab_in_r²SCAN+rVV10": {"band_edges_from_the_vacuum_on_a_2x2_mesh_through_Gamma_eV": [-5.36, -4.98]}, "other_runs": "Those of the lone adatom, the clean slab and the other references are in this pair's record of two atoms, and each smaller cluster's in its own.", "notes_on_the_results": {"doubts": ["The lone adatom lies 1.3 Å below the slab's highest atom but H, and so in the surface or a hollow of it.", "An atom of the flat cluster of 2 lies 1.3 Å below the slab's highest atom but H, and so in the surface or a hollow of it.", "An atom of the heaped cluster of 2 lies 1.7 Å below the slab's highest atom but H, and so in the surface or a hollow of it.", "Under the heaped cluster, a slab atom over 4.5 Å away moved by 0.8 Å, so its energy may include a change of the surface itself.", "An atom of the heaped cluster lies 1.7 Å below the slab's highest atom but H, and so in the surface or a hollow of it.", "In r²SCAN+rVV10 the lone adatom has sunk into the surface, while 2 of the 3 atoms of the cluster that the energies use lie over 1.5 Å higher. So its bindings against lone adatoms include the cost of bringing those up, and don't say how atoms bind when they meet on top of the surface.", "The lone adatom is only metastable. A separate search found one that stretches or opens a bond of the surface, and is more strongly bound by 0.67 eV in r²SCAN+rVV10 (13% of its binding).", "With 3 Pd a reacted structure lies lower in r²SCAN+rVV10, so the intact ones that the energies use are only metastable.", "The program questioned the state or energy of the lone adatom in HSE06+D3(BJ) (dispersion_reference_change), the flat cluster of 2 in HSE06+D3(BJ) (dispersion_reference_change), the heaped cluster of 2 in HSE06+D3(BJ) (dispersion_reference_change) and the clean slab in HSE06+D3(BJ) (dispersion_reference_change)."]}, "run_times": ["relaxations with a learned potential, and not DFT, 4 runs (75 atoms): 1 to 16 s each on one shared H100.", "search for a cluster's structures on the learned potential PET-MAD-S v1.6.0 (75 atoms): 459 s on 8 vCPUs (AMD EPYC).", "search for a cluster's structures on the learned potential PET-OMat-S v1.0.0 (75 atoms): 258 s on 8 vCPUs (Intel Xeon).", "r²SCAN+rVV10 points of a first look at a cluster, in the DFT code, 7 runs (75 atoms): 60 to 353 s each on 8 vCPUs (AMD EPYC, AMD EPYC 9755, Intel Xeon).", "r²SCAN+rVV10 points of a first look at a cluster (first steps chosen on PET-MAD-S v1.6.0, corrected to them), in the DFT code, 10 runs (75 atoms): 75 to 241 s each on 8 vCPUs (AMD EPYC, AMD EPYC 9755, Intel Xeon).", "r²SCAN+rVV10 points of a first look at a cluster (first steps chosen on PET-OMat-S v1.0.0, corrected to them), in the DFT code, 11 runs (75 atoms): 69 to 229 s each on 8 vCPUs (AMD EPYC, AMD EPYC 9755, Intel Xeon).", "r²SCAN+rVV10 points that relax a cluster (first steps chosen on PET-MAD-S v1.6.0, corrected to them), in the DFT code, 3 runs (75 atoms): 47 to 642 s each on 8 vCPUs (AMD EPYC).", "r²SCAN+rVV10 points that relax a cluster, in the DFT code, 2 runs (75 atoms): 19 s each on 8 vCPUs (AMD EPYC).", "r²SCAN+rVV10 points that relax a cluster (first steps chosen on PET-OMat-S v1.0.0, corrected to them), in the DFT code, 3 runs (75 atoms): 28 to 351 s each on 8 vCPUs (AMD EPYC, Intel Xeon).", "r²SCAN+rVV10 points that relax a cluster, with the search for lower states (first steps chosen on PET-MAD-S v1.6.0, corrected to them), in the DFT code, 2 runs (75 atoms): 301 to 470 s each on 16 vCPUs (AMD EPYC, Intel Xeon).", "r²SCAN+rVV10 points that relax a cluster, with the search for lower states, in the DFT code, 2 runs (75 atoms): 226 to 392 s each on 16 vCPUs (AMD EPYC, Intel Xeon).", "r²SCAN+rVV10 points that relax a cluster, with the search for lower states (first steps chosen on PET-OMat-S v1.0.0, corrected to them), in the DFT code, 2 runs (75 atoms): 243 to 536 s each on 16 vCPUs (AMD EPYC, Intel Xeon).", "search for a cluster's structures at the lone adatom's depth, on the learned potential PET-MAD-S v1.6.0 (75 atoms): 95 s on 16 vCPUs (Intel Xeon).", "search for a cluster's structures at the lone adatom's depth, on the learned potential PET-OMat-S v1.0.0 (75 atoms): 108 s on 16 vCPUs (AMD EPYC).", "PBEsol points that relax a cluster, with the search for lower states (first steps chosen on PET-MAD-S v1.6.0, corrected to them), in the DFT code (75 atoms): 205 s on 16 vCPUs (Intel Xeon).", "rev-vdW-DF2 points that relax a cluster, with the search for lower states (first steps chosen on PET-MAD-S v1.6.0, corrected to them), in the DFT code (75 atoms): 181 s on 16 vCPUs (AMD EPYC).", "r²SCAN+rVV10 single points of a cluster lifted off its slab, with the search for lower states, in the DFT code, 2 runs (3 atoms): 141 to 254 s each on 8 vCPUs (AMD EPYC, Intel Xeon).", "PBEsol points that relax a cluster, with the search for lower states (first steps chosen on PET-OMat-S v1.0.0, corrected to them), in the DFT code (75 atoms): 90 s on 16 vCPUs (AMD EPYC).", "rev-vdW-DF2 points that relax a cluster, with the search for lower states (first steps chosen on PET-OMat-S v1.0.0, corrected to them), in the DFT code (75 atoms): 278 s on 16 vCPUs (Intel Xeon)."]}